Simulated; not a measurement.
{"property": "nucleation of a metal on a surface: a small cluster, flat against heaped", "metal": "Mg", "atoms": 6, "substrate": "graphene", "series": ["Mg clusters on graphene, by the number of atoms", "Clusters of 6 atoms on graphene, by the metal", "Clusters of 6 Mg atoms, by the substrate"], "slab": "It's one free-standing layer. Its cell has 50 atoms.", "method": "Plane-wave PAW DFT, with a dipole correction, a 4×4 k-mesh and 0.05 eV of Gaussian smearing, from which the energies are extrapolated to none. r²SCAN+rVV10 (cutoff 450 eV) chose the structures. PBEsol (420 eV) and rev-vdW-DF2 (420 eV) relaxed those again wherever they give a value, with no wider search. Each of these has its own lattice constant. In the DFT code each final energy had a search for lower electronic states with collinear spins, which doesn't try every magnetic order. There is no spin–orbit, zero-point or thermal term, and no vibrations were calculated. The free atom is in each method's lowest state, which needn't be the real atom's.", "search": "The learned potentials PET-MAD-S v1.6.0 and PET-OMat-S v1.0.0 (with D3) and a third one relaxed 510 random, grown and altered starts, and any that split or came within 4.3 Å of its periodic image was dropped. r²SCAN+rVV10 at 450 eV on a 2×2 k-mesh shifted off Γ began to relax 21 of their low structures, and went on with 8, of which 3 had the full settings. A potential also chose some of the relaxations' steps, but every structure here ends on DFT's own forces (at most 0.06 eV/Å, or 0.08 in the other relaxed methods).", "definitions": "A cluster is heaped if an atom sits on top of others, or stands over 1.2 Å above one and clearly further from the slab, so an upright one counts. Any other is called flat, and can be tilted, puckered or even three-dimensional. Either may be a saddle. One under which a bond of the slab has parted counts apart, as reacted. Reactions, alloying and defects weren't searched for. But for their difference, the energies are of the lower of flat and heaped, and a positive binding is a gain.", "known_errors": "This method missed our own marks against measurements. In r²SCAN+rVV10, dimers' binding on metals had a median error of 47% (0.09 eV; always guessing the measured median gives 34%), too strong in 6 of 14, with the right sign in 10 of 11 changes over 0.1 eV. Lone atoms' binding, nearly all on metals, had a median error of 26% (0.53 eV; always guessing the measured median gives 15%), too strong in 21 of 26, with the right sign in 48 of 62 changes over 0.1 eV. Whether the flat cluster of six is the lower gave the observed wetting in 50 of 59 pairs, and wrongly said 'wets' in 9 and 'does not wet' in 0, while guessing that metals alone are wetted gets 50. No nitride, silica or passivated face was among these. A search of twice the effort from another seed, on 25 random pairs of this sort, ended over 0.1 eV lower for 8 of 129 structures and as much higher for 1 (by at most 1.2 eV, or 11% of that one's binding against free atoms). It found 6 forms that the first hadn't, and missed 3. With a denser mesh (and a metal one layer thicker) or a wider sheet, the binding per atom of 12 clusters of four against free atoms moved by at most 0.09 eV (2%). Heaped less flat moved by at most 0.11 eV (10% of its mean size), but for one case whose new search missed the lowest heap, by 2.0 eV.", "doubts": ["Some of these results are doubtful; see the notes after them."], "energies_eV": {"heaped less flat, for the whole cluster (positive if flat is lower)": {"r²SCAN+rVV10": -0.51, "PBEsol": -0.51, "rev-vdW-DF2": -0.18}, "binding per atom, against lone adatoms": {"r²SCAN+rVV10": 0.49, "PBEsol": 0.52, "rev-vdW-DF2": 0.26}, "binding of the last atom, against a lone adatom": {"r²SCAN+rVV10": 0.59, "PBEsol": 0.62, "rev-vdW-DF2": 0.45}, "energy per atom over the bulk metal": {"r²SCAN+rVV10": 1.18, "PBEsol": 1.14, "rev-vdW-DF2": 0.96}, "binding per atom, against free atoms": {"r²SCAN+rVV10": 0.63, "PBEsol": 0.58, "rev-vdW-DF2": 0.42}, "binding against two clusters, of 4 and 2 atoms": {"r²SCAN+rVV10": 1.28, "PBEsol": 1.2, "rev-vdW-DF2": 0.65}, "binding against two clusters, of 3 and 3 atoms": {"r²SCAN+rVV10": 1.77, "PBEsol": 1.78, "rev-vdW-DF2": 1.15}}, "agreement_on_the_sign": {"heaped less flat, for the whole cluster (positive if flat is lower)": "all 3 methods agree", "binding per atom, against lone adatoms": "all 3 methods agree"}, "changes_of_form": ["Of the flat structures that r²SCAN+rVV10 followed, 3 came too near its periodic image. So the one that is given may be barely stable, or a saddle."], "structures_in_r²SCAN+rVV10": {"surface_cell_ang": [[12.27, 0.0], [6.14, 10.63]], "flat": {"shape": "planar", "raised_atoms": 0, "distances_between_neighbours_ang": [3.03, 3.03, 3.08, 3.09, 3.14, 3.14, 3.3, 3.38, 3.39], "each_atom's_nearest_in_the_slab_ang": ["C 3.17, C 3.22, C 3.51, C 3.61, C 3.65", "C 3.18, C 3.26, C 3.52, C 3.65", "C 3.11, C 3.29, C 3.46, C 3.51", "C 3.23", "C 3.10, C 3.20, C 3.30, C 3.46, C 3.56", "C 3.12, C 3.14, C 3.39, C 3.42"], "heights_over_the_clean_slab's_highest_atom_but_H_ang": [3.06, 3.11, 3.09, 3.1, 2.99, 2.99], "largest_move_of_a_slab_atom_but_H_ang": 0.06, "bader_charge_e": 1.19, "atoms'_Hirshfeld_moments_muB": [0.1, 0.0, 0.3, 0.0, 0.3, 0.3], "moment_of_the_cell_muB": 1.0, "work_function_eV": 2.97, "binding_within_the_cluster_lifted_off_and_frozen_eV": 1.96, "binding_of_that_frozen_cluster_to_the_slab_eV": 1.34, "distance_to_its_periodic_image_ang": 5.8, "atoms_from_its_middle_ang": ["Mg 0.43 0.74 0.00", "Mg -2.93 0.39 0.06", "Mg -1.23 -2.11 0.03", "Mg 1.79 -2.36 0.05", "Mg 3.52 0.19 -0.07", "Mg -1.58 3.15 -0.06"], "nearest_slab_atoms_ang": ["C 3.72 0.99 -3.06", "C -1.19 -1.85 -3.07", "C -2.42 3.12 -3.06", "C -1.19 2.41 -3.09", "C 0.03 0.28 -3.11", "C -2.42 0.28 -3.09", "C 2.49 0.28 -3.09", "C 1.26 0.99 -3.10", "C 1.26 -1.85 -3.09", "C -3.65 0.99 -3.06", "C 1.26 -3.27 -3.07", "C -1.19 -3.27 -3.05", "C 4.95 0.28 -3.04", "C -2.42 4.53 -3.05", "C 0.04 3.12 -3.08", "C 2.49 -1.14 -3.09", "C -2.42 -1.14 -3.07", "C -1.19 0.99 -3.10", "C 0.03 -1.14 -3.10", "C 2.49 -3.97 -3.05", "C 4.95 -1.14 -3.05"]}, "heaped": {"shape": "three-dimensional", "raised_atoms": 4, "distances_between_neighbours_ang": [2.92, 2.95, 3.0, 3.02, 3.03, 3.06, 3.11, 3.11, 3.14, 3.15, 3.22], "each_atom's_nearest_in_the_slab_ang": ["C 4.32", "C 4.03", "C 4.15", "C 5.59", "C 2.67, C 2.74, C 2.76, C 2.89, C 2.91, C 2.97", "C 2.67, C 2.71, C 2.71, C 2.78, C 2.79, C 2.82"], "heights_over_the_clean_slab's_highest_atom_but_H_ang": [4.11, 3.97, 3.99, 5.4, 2.41, 2.3], "largest_move_of_a_slab_atom_but_H_ang": 0.08, "atoms'_Hirshfeld_moments_muB": [0.3, 0.3, 0.0, 0.2, 0.2, 0.0], "moment_of_the_cell_muB": 1.0, "work_function_eV": 3.3, "binding_within_the_cluster_lifted_off_and_frozen_eV": 2.6, "binding_of_that_frozen_cluster_to_the_slab_eV": 1.21, "distance_to_its_periodic_image_ang": 6.6, "atoms_from_its_middle_ang": ["Mg -1.88 0.84 0.41", "Mg 2.12 -2.12 0.27", "Mg 1.14 0.88 0.29", "Mg -0.31 -1.36 1.71", "Mg -0.74 2.96 -1.29", "Mg -0.34 -1.20 -1.40"], "nearest_slab_atoms_ang": ["C -1.71 3.62 -3.69", "C 0.76 -0.63 -3.77", "C -0.48 0.08 -3.78", "C 0.76 -2.05 -3.73", "C -1.71 2.20 -3.73", "C -0.47 4.33 -3.67", "C -1.71 -0.63 -3.74", "C -0.48 -2.76 -3.70", "C -1.71 -2.05 -3.71", "C -0.48 1.49 -3.76", "C 0.76 3.62 -3.69", "C 0.76 2.20 -3.74"]}}, "lone_adatom": {"binding_against_the_free_atom_eV": {"r²SCAN+rVV10": 0.14, "PBEsol": 0.06, "rev-vdW-DF2": 0.15}, "in_r²SCAN+rVV10": {"each_atom's_nearest_in_the_slab_ang": ["C 3.87"], "heights_over_the_clean_slab's_highest_atom_but_H_ang": [3.6], "largest_move_of_a_slab_atom_but_H_ang": 0.02, "bader_charge_e": 0.06, "atoms'_Hirshfeld_moments_muB": [0.0], "moment_of_the_cell_muB": 0.0, "work_function_eV": 4.33}}, "free_atom's_unpaired_electrons": {"r²SCAN+rVV10": 0.0, "PBEsol": 0.0, "rev-vdW-DF2": 0.0}, "bulk_metal_cohesive_energy_eV": {"r²SCAN+rVV10": 1.82, "PBEsol": 1.72, "rev-vdW-DF2": 1.37}, "clean_slab_in_r²SCAN+rVV10": {"work_function_eV": 4.27}, "other_runs": "Those of the lone adatom, the clean slab and the other references are in this pair's record of two atoms, and each smaller cluster's in its own.", "notes_on_the_results": {"doubts": ["With 4, 5 and 6 Mg a learned potential gave a lower structure that came too near its periodic image, such as an endless chain, so a larger cell may hold a lower and longer shape."]}, "run_times": ["relaxations with a learned potential, and not DFT, 5 runs (56 atoms): 1 to 15 s each on one shared H100.", "search for a cluster's structures on the learned potential PET-MAD-S v1.6.0 (56 atoms): 308 s on 8 vCPUs (Intel Xeon).", "search for a cluster's structures on the learned potential PET-OMat-S v1.0.0 (56 atoms): 377 s on 8 vCPUs (AMD EPYC).", "r²SCAN+rVV10 points of a first look at a cluster, in the DFT code, 8 runs (56 atoms): 69 to 176 s each on 8 vCPUs (AMD EPYC, AMD EPYC 9755, Intel Xeon).", "r²SCAN+rVV10 points of a first look at a cluster (first steps chosen on PET-MAD-S v1.6.0, corrected to them), in the DFT code, 6 runs (56 atoms): 97 to 217 s each on 8 vCPUs (AMD EPYC, AMD EPYC 9755, Intel Xeon).", "r²SCAN+rVV10 points of a first look at a cluster (first steps chosen on PET-OMat-S v1.0.0, corrected to them), in the DFT code, 7 runs (56 atoms): 68 to 175 s each on 8 vCPUs (AMD EPYC, AMD EPYC 9755, Intel Xeon).", "r²SCAN+rVV10 points that relax a cluster (first steps chosen on PET-MAD-S v1.6.0, corrected to them), in the DFT code, 3 runs (56 atoms): 176 to 697 s each on 8 vCPUs (AMD EPYC 9755, Intel Xeon).", "r²SCAN+rVV10 points that relax a cluster (first steps chosen on PET-OMat-S v1.0.0, corrected to them), in the DFT code, 3 runs (56 atoms): 391 to 562 s each on 8 vCPUs (AMD EPYC, Intel Xeon).", "r²SCAN+rVV10 points that relax a cluster, in the DFT code, 2 runs (56 atoms): 110 to 214 s each on 8 vCPUs (Intel Xeon).", "r²SCAN+rVV10 points that relax a cluster, with the search for lower states, in the DFT code (56 atoms): 409 s on 16 vCPUs (Intel Xeon 6975P-C).", "r²SCAN+rVV10 points that relax a cluster, with the search for lower states (first steps chosen on PET-OMat-S v1.0.0, corrected to them), in the DFT code (56 atoms): 724 s on 16 vCPUs (Intel Xeon 6975P-C).", "r²SCAN+rVV10 points that relax a cluster, with the search for lower states (first steps chosen on PET-MAD-S v1.6.0, corrected to them), in the DFT code (56 atoms): 798 s on 16 vCPUs (AMD EPYC 9755).", "PBEsol points that relax a cluster, with the search for lower states, in the DFT code (56 atoms): 258 s on 16 vCPUs (Intel Xeon).", "rev-vdW-DF2 points that relax a cluster, with the search for lower states, in the DFT code (56 atoms): 531 s on 16 vCPUs (AMD EPYC 9755).", "r²SCAN+rVV10 single points of a cluster lifted off its slab, with the search for lower states, in the DFT code, 2 runs (6 atoms): 163 to 244 s each on 8 vCPUs (AMD EPYC 9755).", "PBEsol points that relax a cluster, with the search for lower states (first steps chosen on PET-OMat-S v1.0.0, corrected to them), in the DFT code (56 atoms): 402 s on 16 vCPUs (Intel Xeon).", "rev-vdW-DF2 points that relax a cluster, with the search for lower states (first steps chosen on PET-OMat-S v1.0.0, corrected to them), in the DFT code (56 atoms): 749 s on 16 vCPUs (Intel Xeon)."]}